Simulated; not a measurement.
{"property": "how strain changes a point defect's energies", "host": "monoclinic HfO2", "formula": "HfO2", "defect": "C on a site of O paired with Ta on a site of Hf", "symbol": "C_O–Ta_Hf", "method": "Plane-wave PAW DFT, in a supercell of 144 sites with one k-point away from Γ, Gaussian smearing of 0.01 eV and no symmetry, at 0 K and without vibrations, dispersion or spin–orbit coupling. Each charge starts from its own lowest site, structure and spin, which a search of many sites, rebonded shapes and random moves had found in r²SCAN and HSE06, without strain and with an older build. HSE06 relaxed the atoms to 0.005 eV/Å without strain, and to 0.01 at each strain of the series. DD-r²SCAN and r²SCAN each moved the atoms again, without strain. Each method has its own lattice and elastic constants, and its cutoff's middle is 510 eV in HSE06, 570 eV in DD-r²SCAN and 570 eV in r²SCAN. DD-r²SCAN is a dielectric-dependent global hybrid on r²SCAN, whose 22.0% of exact exchange is the inverse of r²SCAN's optical permittivity. Each relaxed cell was searched for lower electronic states, with an open shell's net spin held. A strained one starts from the unstrained structure and magnetic order, so another form may come lower under strain. Dipoles come from the stress less the perfect supercell's, averaged over the defect's own symmetry. Charged formation energies have Kumagai and Oba's correction, with r²SCAN's static permittivity and its slope in the strain. Their dipoles take the band edge's own slope, in place of the program's estimated offset.", "known_error": "Against measurements, and as a share of their mean size, HSE06 missed the volumes of 12 dopants in Si, Ge, GaAs and diamond by 20% on average, the pressure shifts of 16 levels in Si, Ge, GaAs and InP by 19%, and the traceless dipoles of 6 defects in Si and diamond by 26%, with every clear sign right. Most of those levels' shifts are largely the band's own. No other host was checked, and so no oxide or nitride.", "definitions": "Strain and stress are positive in tension. The conventional cell's a lies along x and its b in the plane of x and y, and tensors are listed as xx, yy, zz, yz, xz and xy. The elastic dipole is minus the formation energy's slope in the strain, with the atoms' chemical potentials fixed. The relaxation volume is that energy's slope in the pressure, where 1 Å³ is 6.24 meV/GPa. It's the crystal's change of volume at a fixed number of sites. An atom's listed neighbours are only its nearest, and may leave out bonds that are over about a tenth longer. A charged defect's values depend on where its electrons go, and have the Fermi level tied to the valence band's top unless they name the conduction band. Where a strain splits either edge, dipoles and slopes take its mean, while the series takes the highest valence state and the lowest conduction one. Under biaxial strain the crystal is a film on the named plane with a free face, and under uniaxial stress a bar along the named direction with free sides, both by linear elasticity. The values hold only for the printed form and its copies under the host's symmetry. Any form on an unlike site or along an unlike bond wasn't strained, though it can lie close in energy and have slopes of the other sign.", "notes": ["By the search it can also take the charge +3, +4, +5 and +7, at which it wasn't strained.", "All the methods share a supercell and k-point that needn't have the host's symmetry. Where an unpaired electron has nearly equal orbitals to choose from, that can pick one or turn the dipole."], "host_crystal": {"space_group": "P2_1/c", "a_b_c_Å": {"HSE06": [5.127, 5.174, 5.302], "DD-r²SCAN": [5.102, 5.164, 5.274], "r²SCAN": [5.113, 5.182, 5.295]}, "β_in_HSE06_degrees": 99.6, "volume_per_atom_Å3": {"HSE06": 11.56, "DD-r²SCAN": 11.42, "r²SCAN": 11.53}, "bulk_modulus_GPa": {"HSE06": 209, "DD-r²SCAN": 202, "r²SCAN": 195}, "elastic_constants_in_HSE06_GPa": {"C11": 358, "C12": 180, "C13": 107, "C15": 45, "C22": 421, "C23": 174, "C25": -9, "C33": 305, "C35": 2, "C44": 97, "C46": -11, "C55": 101, "C66": 141}, "band_gap_eV": {"HSE06": 5.72, "DD-r²SCAN": 6.59, "r²SCAN": 4.59}, "gap_under_pressure_meV_per_GPa": {"HSE06": 0.4, "DD-r²SCAN": 7.8, "r²SCAN": 5.4}, "dipole_to_add_per_unit_charge_for_the_conduction_band_in_HSE06_eV": [0.9, 1.7, -2.1, 0.0, -2.7, 0.0]}, "states": [{"charge": 2, "net_spin_μB": 1, "structure_in_HSE06": {"point_group_within_0.04_Å": "1", "in_words": "One Ta has 6 O at 1.98 to 2.19 Å and 1 C at 2.04 Å, and lies 0.22 Å from a site of Hf, which in the perfect crystal has 7 neighbours at a mean 2.15 Å. One C has 1 O at 1.43 Å, 1 Ta at 2.04 Å and 1 Hf at 2.27 Å, and lies 0.86 Å from a site of O, which in the perfect crystal has 3 neighbours at a mean 2.08 Å. The host's other largest moves are O by 0.57 Å. The largest moments, in μB, are 0.54 on C and 0.10 on Ta.", "nearest_atoms_Å": ["Ta -0.64 -0.80 -0.09", "C 0.64 0.78 0.07", "O 0.49 0.33 1.42", "O -1.16 -2.15 -1.45", "O 1.09 -1.77 0.23", "O -1.53 -2.16 1.19", "O -2.01 0.39 0.91", "O -1.46 0.33 -1.66", "Hf 2.52 1.98 -0.41"]}, "Bader_charges_and_volumes_in_HSE06": "Ta +2.85 e and 9.6 Å³; C -0.42 e and 12.5 Å³; the perfect host's Hf +2.77 e and 9.8 Å³; the perfect host's O -1.39 e and 12.5 Å³", "elastic_dipole_eV": {"HSE06": [-1.3, 3.0, 3.1, 1.1, 3.1, 2.3], "DD-r²SCAN": [-1.8, 3.5, 1.7, 1.3, 3.4, 2.5], "r²SCAN": [-1.0, 3.6, 2.3, 1.2, 3.0, 2.3]}, "relaxation_volume_Å3": {"HSE06": 0.6, "DD-r²SCAN": -0.4, "r²SCAN": 0.2}, "relaxation_volume_with_the_Fermi_level_at_the_conduction_band_Å3": {"HSE06": 0.7, "DD-r²SCAN": 2.1, "r²SCAN": 2.0}, "slopes_of_the_formation_energy": {"meV_per_%_of_biaxial_strain": {"(0 0 1)": {"HSE06": 21, "DD-r²SCAN": 9, "r²SCAN": 6}}, "meV_per_%_of_strain_under_uniaxial_stress": {"[1 0 0]": {"HSE06": 43, "DD-r²SCAN": 50, "r²SCAN": 42}}}}, {"charge": -1, "net_spin_μB": 0, "structure_in_HSE06": {"point_group_within_0.1_Å": "1", "in_words": "One Ta has 1 C at 1.95 Å and 6 O at 2.01 to 2.27 Å, and lies on a site of Hf, which in the perfect crystal has 7 neighbours at a mean 2.15 Å. One C has 1 Ta at 1.95 Å and 3 Hf at 2.17 to 2.22 Å, and lies on a site of O, which in the perfect crystal has 4 neighbours at a mean 2.20 Å.", "nearest_atoms_Å": ["Ta 0.26 0.67 0.66", "C -0.28 -0.67 -0.66", "O 1.47 2.14 -0.01", "O 1.99 -0.34 1.01", "O -1.25 1.79 1.65", "Hf -1.87 -1.81 0.27", "O -0.77 -0.78 1.98", "Hf 0.71 -2.25 -1.86", "Hf -1.44 0.28 -2.29", "O 1.04 1.37 2.63", "O -0.85 1.87 -0.92"]}, "Bader_charges_and_volumes_in_HSE06": "Ta +2.81 e and 9.7 Å³; C -1.85 e and 14.3 Å³", "elastic_dipole_eV": {"HSE06": [4.1, -0.6, 1.5, 0.4, -1.1, -1.5], "DD-r²SCAN": [5.3, -0.5, 3.7, 0.4, -1.5, -1.6], "r²SCAN": [5.1, -0.4, 3.2, 0.3, -1.3, -1.5]}, "relaxation_volume_Å3": {"HSE06": 1.9, "DD-r²SCAN": 3.6, "r²SCAN": 3.3}, "relaxation_volume_with_the_Fermi_level_at_the_conduction_band_Å3": {"HSE06": 1.9, "DD-r²SCAN": 2.4, "r²SCAN": 2.5}, "slopes_of_the_formation_energy": {"meV_per_%_of_biaxial_strain": {"(0 0 1)": {"HSE06": -25, "DD-r²SCAN": -17, "r²SCAN": -20}}, "meV_per_%_of_strain_under_uniaxial_stress": {"[1 0 0]": {"HSE06": -46, "DD-r²SCAN": -60, "r²SCAN": -56}}}}, {"charge": -2, "net_spin_μB": 1, "structure_in_HSE06": {"point_group_within_0.04_Å": "1", "in_words": "One Ta has 1 C at 2.03 Å and 6 O at 2.07 to 2.29 Å, and lies on a site of Hf, which in the perfect crystal has 7 neighbours at a mean 2.15 Å. One C has 1 Ta at 2.03 Å and 3 Hf at 2.14 to 2.19 Å, and lies on a site of O, which in the perfect crystal has 4 neighbours at a mean 2.20 Å. The largest moments, in μB, are 0.62 on Ta.", "nearest_atoms_Å": ["Ta 0.25 0.70 0.69", "C -0.26 -0.70 -0.69", "O 1.50 2.18 -0.04", "O 2.03 -0.36 1.02", "Hf -1.84 -1.80 0.25", "Hf 0.70 -2.22 -1.86", "O 1.03 1.35 2.61", "Hf -1.41 0.27 -2.28", "O -1.32 1.84 1.73", "O -0.78 -0.80 1.99", "O -0.86 1.87 -0.94"]}, "Bader_charges_and_volumes_in_HSE06": "Ta +2.51 e and 10.8 Å³; C -1.91 e and 14.5 Å³", "elastic_dipole_eV": {"HSE06": [11.3, 2.1, 3.5, 0.1, -2.7, -1.0], "DD-r²SCAN": [13.6, 2.6, 7.4, 0.1, -3.1, -1.2], "r²SCAN": [11.8, 1.7, 5.9, -0.1, -3.2, -0.9]}, "relaxation_volume_Å3": {"HSE06": 5.3, "DD-r²SCAN": 8.4, "r²SCAN": 7.3}, "relaxation_volume_with_the_Fermi_level_at_the_conduction_band_Å3": {"HSE06": 5.2, "DD-r²SCAN": 5.9, "r²SCAN": 5.5}, "slopes_of_the_formation_energy": {"meV_per_%_of_biaxial_strain": {"(0 0 1)": {"HSE06": -110, "DD-r²SCAN": -100, "r²SCAN": -89}}, "meV_per_%_of_strain_under_uniaxial_stress": {"[1 0 0]": {"HSE06": -113, "DD-r²SCAN": -137, "r²SCAN": -123}}}}], "levels": [{"transition": "(+2/-1)", "notes": ["These charges' lowest forms are different centres, on unlike sites, along unlike axes or with their parts exchanged. So this level and its shifts hold only if the defect can move from one to the other."], "above_the_valence_band_eV": {"HSE06": 2.66, "DD-r²SCAN": 3.12, "r²SCAN": 1.87}, "growth_of_its_distance_from_the_valence_band_meV_per_GPa": {"HSE06": 3, "DD-r²SCAN": 8, "r²SCAN": 6}, "growth_of_its_distance_from_the_conduction_band_meV_per_GPa": {"HSE06": -2, "DD-r²SCAN": -1, "r²SCAN": -1}}, {"transition": "(-1/-2)", "notes": ["In r²SCAN it lies outside the gap."], "above_the_valence_band_eV": {"HSE06": 5.53, "DD-r²SCAN": 6.03, "r²SCAN": 4.73}, "growth_of_its_distance_from_the_valence_band_meV_per_GPa": {"HSE06": 21, "DD-r²SCAN": 30, "r²SCAN": 25}, "growth_of_its_distance_from_the_conduction_band_meV_per_GPa": {"HSE06": -21, "DD-r²SCAN": -22, "r²SCAN": -19}}], "agreement_of_the_methods": "Each of the defect's volumes and slopes has 3 methods. Of the 14 that aren't close to zero, they agree on every sign, and their range is a median 26% of the largest size. They agree on the order of the charges' volumes.", "series_in_HSE06": {"hydrostatic_pressure": {"volume_change_%": [-1.5, 0.0, 1.5], "pressure_GPa": [3.05, 0.0, -3.16], "band_gap_eV": [5.732, 5.718, 5.723], "charge_+2": {"change_in_formation_energy_meV": [4, 0, -25], "the_same_at_the_conduction_band_meV": [32, 0, -15], "mean_distance_from_Ta_to_its_6_nearest_O_Å": [2.063, 2.072, 2.08], "mean_distance_from_C_to_its_1_nearest_O_Å": [1.427, 1.428, 1.429]}, "charge_-1": {"change_in_formation_energy_meV": [53, 0, -26], "mean_distance_from_Ta_to_its_1_nearest_C_Å": [1.947, 1.953, 1.958], "mean_distance_from_C_to_its_1_nearest_Ta_Å": [1.947, 1.953, 1.958]}, "charge_-2": {"change_in_formation_energy_meV": [132, 0, -85], "mean_distance_from_Ta_to_its_1_nearest_C_Å": [2.023, 2.032, 2.04], "mean_distance_from_C_to_its_1_nearest_Ta_Å": [2.023, 2.032, 2.04]}, "(+2/-1)_between_different_centres_above_the_valence_band_eV": [2.672, 2.655, 2.655], "(-1/-2)_above_the_valence_band_eV": [5.608, 5.529, 5.47]}, "biaxial_strain_on_(0 0 1)": {"strain_%": [-2.0, -1.0, 0.0, 1.0, 2.0], "stress_GPa": [-8.91, -4.41, 0.0, 4.24, 8.28], "volume_change_per_unit_strain": 1.08, "band_gap_eV": [5.882, 5.782, 5.718, 5.67, 5.63], "rise_of_the_valence_top_beyond_its_mean_slope_meV": [-37, -8, 0, -7, -28], "charge_+2": {"change_in_formation_energy_meV": [-130, -42, 0, 4, -24], "the_same_at_the_conduction_band_meV": [197, 86, 0, -93, -200], "mean_distance_from_Ta_to_its_6_nearest_O_Å": [2.065, 2.068, 2.072, 2.076, 2.079], "mean_distance_from_C_to_its_1_nearest_O_Å": [1.425, 1.427, 1.428, 1.429, 1.43]}, "charge_-1": {"change_in_formation_energy_meV": [79, 31, 0, -19, -29], "mean_distance_from_Ta_to_its_1_nearest_C_Å": [1.94, 1.946, 1.953, 1.959, 1.965], "mean_distance_from_C_to_its_1_nearest_Ta_Å": [1.94, 1.946, 1.953, 1.959, 1.965]}, "charge_-2": {"change_in_formation_energy_meV": [270, 119, 0, -101, -186], "mean_distance_from_Ta_to_its_1_nearest_C_Å": [2.014, 2.023, 2.032, 2.041, 2.05], "mean_distance_from_C_to_its_1_nearest_Ta_Å": [2.014, 2.023, 2.032, 2.041, 2.05]}, "(+2/-1)_between_different_centres_above_the_valence_band_eV": [2.725, 2.68, 2.655, 2.648, 2.653], "(-1/-2)_above_the_valence_band_eV": [5.72, 5.617, 5.529, 5.448, 5.372]}, "uniaxial_stress_along_[1 0 0]": {"strain_%": [-1.0, 0.0, 1.0], "stress_GPa": [-2.48, 0.0, 2.59], "volume_change_per_unit_strain": 0.49, "band_gap_eV": [5.737, 5.718, 5.7], "charge_+2": {"change_in_formation_energy_meV": [-44, 0, 38], "the_same_at_the_conduction_band_meV": [-6, 0, 2], "mean_distance_from_Ta_to_its_6_nearest_O_Å": [2.07, 2.072, 2.074], "mean_distance_from_C_to_its_1_nearest_O_Å": [1.428, 1.428, 1.429]}, "charge_-1": {"change_in_formation_energy_meV": [49, 0, -43], "mean_distance_from_Ta_to_its_1_nearest_C_Å": [1.951, 1.953, 1.954], "mean_distance_from_C_to_its_1_nearest_Ta_Å": [1.951, 1.953, 1.954]}, "charge_-2": {"change_in_formation_energy_meV": [117, 0, -111], "mean_distance_from_Ta_to_its_1_nearest_C_Å": [2.027, 2.032, 2.037], "mean_distance_from_C_to_its_1_nearest_Ta_Å": [2.027, 2.032, 2.037]}, "(+2/-1)_between_different_centres_above_the_valence_band_eV": [2.686, 2.655, 2.628], "(-1/-2)_above_the_valence_band_eV": [5.597, 5.529, 5.461]}}, "run_times": ["HSE06 relaxation and search for lower states of the perfect supercell, in the DFT code (144 atoms): 42 s on one H200.", "HSE06 relaxation and search for lower states, in the DFT code, 3 runs (144 atoms): 44 to 59 s each on one H100.", "HSE06 relaxations and searches for lower states under strain of the perfect supercell, in the DFT code, 2 runs (144 atoms): 76 to 92 s each on one H200.", "HSE06 relaxations and searches for lower states under strain of the perfect supercell, in the DFT code (144 atoms): 138 s on one H100.", "HSE06 relaxations and searches for lower states under strain, in the DFT code, 3 runs (144 atoms): 288 to 455 s each on one H100.", "DD-r²SCAN relaxation and search for lower states of the perfect supercell, in the DFT code (144 atoms): 56 s on one H200.", "DD-r²SCAN relaxation and search for lower states, in the DFT code, 3 runs (144 atoms): 57 to 81 s each on one H100.", "r²SCAN relaxation and search for lower states of the perfect supercell, in the DFT code (144 atoms): 178 s on 16 vCPUs (AMD EPYC).", "r²SCAN relaxation and search for lower states, in the DFT code, 3 runs (144 atoms): 306 to 573 s each on 16 vCPUs (AMD EPYC 9755, Intel Xeon 6975P-C, Intel Xeon Platinum 8488C)."]}